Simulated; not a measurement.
{"material": "amorphous Ge₃₉Si₁₃Se₄₈", "family": "chalcogenide glasses", "design": {"Ge": 39, "As": 0, "Sb": 0, "Si": 13, "Ga": 0, "chalcogens": {"Se": 100}}, "nominal_atomic_percent": {"Ge": 39, "Si": 13, "Se": 48.0}, "method": "One small cell of this glass, which a learned potential quenched from the melt. r²SCAN-D3 in the DFT code relaxed the atoms without spin, in a cell whose volume the potential had set, and HSE06 was run on the result. A gap lies between a cell's highest filled and lowest empty levels at Γ. The gap without tail states leaves about four orbitals per hundred atoms out of each band. The formation energy is from the elements' crystals, with no correction. The quench is many orders of magnitude faster than any real melt's, and the glass has no hydrogen or pores, so a deposited film may be denser or lighter. This composition may crystallise or unmix when it is really melted. In tests r²SCAN-D3 lowered the potential's resting cells by 20 to 75 meV/atom, so the potential's structures are approximate.", "check_against_measurements": "None of these values has been checked against measurements.", "atoms_in_the_cell": {"Ge": 31, "Se": 38, "Si": 10}, "shows_crystalline_order": false, "formation_energy_ev_per_atom": -0.167, "r2scan_gap_ev": 0.625, "r2scan_gap_without_tail_states_ev": 1.479, "hse06_gap_ev": 0.892, "hse06_gap_without_tail_states_ev": 1.852, "relaxation": {"converged": true, "steps": 18, "energy_change_ev": -2.358, "largest_force_left_ev_per_angstrom": 0.068}, "structure_from_the_learned_potential": {"cubic_cell_side_angstrom": 12.968, "positions_angstrom": {"Ge": [[3.83, 10.629, 12.514], [12.471, 12.871, 8.376], [3.35, 8.502, 0.931], [6.84, 0.902, 1.252], [8.091, 0.458, 4.378], [9.934, 2.157, 4.387], [6.904, 6.24, 10.725], [11.418, 11.065, 9.7], [12.706, 10.387, 11.727], [3.467, 4.321, 11.075], [5.891, 9.615, 11.49], [1.628, 3.158, 8.284], [10.844, 1.792, 8.477], [9.139, 11.751, 10.274], [10.759, 3.323, 6.502], [3.214, 6.709, 12.034], [7.329, 10.176, 9.522], [7.77, 12.606, 6.787], [8.513, 4.673, 0.5], [7.632, 9.213, 4.654], [7.491, 8.627, 0.365], [11.475, 3.046, 10.556], [10.273, 6.073, 12.276], [9.077, 4.053, 2.927], [1.797, 11.83, 11.385], [1.013, 3.326, 11.467], [8.618, 0.776, 8.889], [12.707, 6.459, 12.779], [5.715, 4.21, 9.802], [7.729, 2.507, 12.516], [6.872, 2.056, 10.215]], "Se": [[2.408, 5.514, 7.982], [10.116, 1.815, 12.479], [1.667, 1.077, 12.648], [7.809, 5.484, 4.399], [9.329, 10.613, 5.96], [1.549, 7.539, 4.41], [12.459, 8.198, 1.482], [2.38, 10.763, 6.447], [4.874, 11.178, 4.071], [10.805, 7.0, 6.156], [4.531, 3.326, 0.12], [3.675, 2.285, 7.258], [4.643, 12.604, 1.009], [12.343, 12.349, 6.022], [4.821, 7.958, 6.346], [10.297, 5.091, 10.096], [9.425, 8.314, 11.852], [6.597, 6.163, 0.289], [11.807, 1.362, 3.097], [8.319, 11.971, 1.353], [7.896, 8.145, 8.283], [1.107, 7.339, 11.008], [4.804, 7.71, 10.355], [11.116, 5.355, 2.983], [1.136, 10.952, 2.79], [11.664, 9.016, 8.544], [1.773, 12.858, 9.179], [6.438, 1.894, 3.4], [6.162, 4.92, 7.545], [2.387, 0.948, 4.162], [4.889, 0.632, 10.457], [4.957, 7.793, 2.625], [5.79, 11.361, 7.773], [0.219, 3.243, 5.944], [9.383, 8.655, 3.046], [11.673, 11.728, 0.47], [4.035, 4.812, 4.554], [0.698, 4.448, 0.635]], "Si": [[0.234, 1.173, 4.902], [4.559, 10.224, 6.117], [9.714, 6.702, 4.173], [3.981, 1.228, 12.458], [2.639, 11.648, 4.371], [9.819, 8.762, 7.252], [3.784, 7.096, 4.462], [4.057, 4.463, 6.822], [9.712, 12.46, 12.555], [1.487, 8.702, 2.431]]}}, "structure_relaxed_by_dft": {"cubic_cell_side_angstrom": 12.968, "positions_angstrom": {"Ge": [[3.812, 10.691, 12.276], [12.369, 12.892, 8.369], [3.281, 8.528, 0.843], [6.767, 0.6, 1.108], [8.331, 0.079, 4.249], [9.942, 2.061, 4.504], [7.007, 6.38, 10.851], [11.423, 11.001, 9.668], [12.71, 10.194, 11.655], [3.675, 4.252, 11.155], [5.919, 9.428, 11.622], [1.57, 3.341, 8.164], [10.881, 1.922, 8.525], [9.102, 11.68, 10.148], [10.683, 3.533, 6.546], [3.246, 6.619, 12.065], [7.171, 10.209, 9.605], [7.808, 12.71, 6.778], [8.515, 4.43, 0.645], [7.913, 10.359, 4.398], [7.66, 8.366, 0.682], [11.42, 2.998, 10.756], [10.283, 5.813, 12.368], [9.078, 4.009, 3.078], [1.513, 11.995, 11.307], [1.077, 3.871, 11.319], [8.664, 0.804, 8.928], [12.681, 6.201, 0.102], [5.885, 4.329, 9.92], [7.721, 2.317, 12.509], [6.835, 2.049, 10.212]], "Se": [[2.484, 5.69, 7.888], [9.988, 1.458, 12.754], [1.607, 1.121, 12.606], [7.631, 5.66, 4.117], [9.539, 10.886, 6.3], [1.659, 7.443, 4.296], [12.423, 8.181, 1.458], [2.385, 10.721, 6.383], [4.834, 11.373, 4.047], [10.516, 7.103, 6.139], [4.593, 3.211, 0.247], [3.651, 2.393, 7.248], [4.459, 12.534, 0.981], [12.404, 12.481, 5.99], [5.149, 8.072, 6.109], [10.149, 4.986, 10.133], [9.654, 8.089, 12.205], [6.675, 5.96, 0.435], [11.788, 1.492, 3.062], [7.979, 11.512, 1.002], [7.87, 8.254, 8.408], [0.941, 6.604, 11.001], [4.717, 7.667, 10.348], [11.026, 5.481, 3.119], [1.162, 10.942, 2.71], [11.714, 8.94, 8.522], [1.684, 0.064, 9.123], [6.592, 1.502, 3.293], [6.246, 4.937, 7.616], [2.352, 1.012, 4.116], [4.865, 0.582, 10.454], [4.962, 8.037, 2.496], [5.834, 11.49, 7.684], [0.151, 3.402, 5.874], [9.476, 8.95, 3.051], [11.466, 11.359, 0.434], [4.202, 4.902, 4.559], [1.034, 4.406, 0.827]], "Si": [[0.201, 1.337, 4.863], [4.584, 10.273, 6.007], [9.533, 6.902, 4.095], [3.872, 1.226, 12.428], [2.576, 11.724, 4.335], [9.79, 8.846, 7.383], [3.916, 7.165, 4.348], [4.134, 4.549, 6.858], [9.596, 12.165, 12.468], [1.461, 8.669, 2.396]]}}, "run_times": ["a learned potential's quench at 0.5 K/ps in LAMMPS, 4 melts to a run, 4 runs (400 atoms): 4,864 to 7,209 s each on 4 vCPUs (AMD EPYC, Intel Xeon).", "a learned potential's quench of 6 small cells in LAMMPS (79 atoms): 254 s on 4 vCPUs (AMD EPYC).", "r²SCAN-D3 relaxation, 6 runs (79 to 81 atoms): 63 to 226 s each on 16 vCPUs (AMD EPYC, Intel Xeon).", "r²SCAN-D3 single point, 6 runs (79 to 81 atoms): 9 to 20 s each on 16 vCPUs (AMD EPYC, Intel Xeon).", "HSE06 single point, 6 runs (79 to 81 atoms): 21 to 48 s each on 16 vCPUs (AMD EPYC, Intel Xeon)."]}